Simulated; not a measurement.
{"formula": "BaLuGe4N7", "space_group": "P6_3mc", "property": "Bader charges", "method": {"name": "r²SCAN, with Bader's analysis of the density", "program": "our DFT code", "known_error": "In our tests on over 100 crystals, our DFT code's and VASP's mean charges of an element differed by 0.01 e in the median, and by about 0.3 e at most, in perchlorates, where our DFT code's match a calculation with all the electrons."}, "notes": ["Sites are numbered by element in the order of the structure's list, and are given only where an element's atoms differ by 0.05 e or more.", "A Bader charge is not an oxidation state: in a salt it's usually smaller, and in an alloy it also counts how the atoms share the space.", "Our own script averages the atoms' charges, and gives any maximum of the density on a bond between two like atoms of a non-metal or metalloid to those atoms.", "The remaining notes are on the crystal's structure and ground state.", "The gap in r²SCAN is typically 20 to 30% too narrow, by our tests."], "structure": {"cell": {"a": 6.245, "c": 10.192}, "sites": [["Ba", "2b", "1/3", "2/3", 0], ["Lu", "2b", "1/3", "2/3", 0.3733], ["Ge", "2a", 0, 0, 0.4476], ["Ge", "6c", 0.1735, 0.8265, 0.6836], ["N", "2a", 0, 0, 0.2555], ["N", "6c", 0.1597, 0.8403, 0.5043], ["N", "6c", 0.4947, 0.5053, 0.7425]], "relaxed_in": "r²SCAN", "starting_structure": "a guess, made by putting other elements into another crystal's structure, and relaxing or resizing it with learned potentials"}, "values": {"mean_charges_e": {"Ba": 1.51, "Lu": 2.14, "Ge": 2.04, "N": -1.69}, "charges_of_unlike_sites_e": {"Ge1": 2.08, "Ge2": 2.02, "N1": -1.59, "N2": -1.71, "N3": -1.69}, "mean_basin_volumes_Å3": {"Ba": 23.3, "Lu": 11.9, "Ge": 8.9, "N": 14.5}}, "ground_state": {"method": "r²SCAN", "program": "our DFT code", "energy_above_hull_meV_per_atom": 0, "magnetic_order": "none"}, "run_times": {"this_property": ["Our DFT code, r²SCAN single point with Bader charges (26 atoms, 144 k-points): 73 s on 4 vCPUs (Intel Xeon)."]}}